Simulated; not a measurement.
{"material": "F-43m ScPtSb(100) on I4/mmm Sr₃Ti₂O₇(001)", "family": "junctions of semiconductors and insulators", "design": {"substrate": "Sr3Ti2O7", "film": "ScPtSb", "fit": 1}, "method": "One abrupt interface between two stoichiometric slabs in vacuum, at 0 K, with the film strained to the substrate. Indices are on the axes of each space group's standard setting. Each crystal was relaxed beforehand in r²SCAN+rVV10 in VASP. The learned potential PET-MAD ranked its faces and endings, and with D3 chose the arrangement, and but for magnetic metals and some other magnets set the film's thinning and inner displacements and each slab's far face, which DFT holds as they are. r²SCAN+rVV10 in our DFT code (PAW, 480 eV, dipole correction) relaxed up to 6 Å on each side of the interface, and the same atoms of each slab alone, for up to three pairs of endings. The values are those of the pair with the highest work of separation less the cost of its two cuts, which is the potential's less what the bare slabs gain in DFT. Band edges are those of the unstrained bulk crystals in HSE06, plus any spin–orbit shift from r²SCAN in VASP, lined up by the atoms' potentials in each slab's middle, and followed to the interface along any field there.", "check_against_measurements": {"summary": "The valence offsets were compared with published measurements on 103 pairs, whatever face was measured, and the conduction offsets on 40, many of them derived from measured gaps. They were 0.91 and 0.93 eV off (root mean square). Half of the valence offsets were within 0.38 eV, but 19 missed by over 1 eV, and the worst by 3.9 eV. Sorted afterwards, those with a face that is said to be made neutral by a partly filled plane, or with a warning of a field, did no better than predicting no change, and those with a gap of over 6 eV were about 1.2 eV off. The work and the dipole are unchecked. About a fifth of the library was added after this comparison: most of its magnets, ordered alloys and semimetals, every crystal of over 24 atoms, and those with Pr, Nd or a noble gas.", "properties": {"valence offset": {"bar": "missed, with a mean error in a change of 0.92 eV, against a bar of 0.35 and 1.76 for predicting no change", "least_change_taken_as_resolved": "0.95 eV"}, "conduction offset": {"bar": "missed, with a mean error in a change of 0.70 eV, against a bar of 0.35 and 1.42 for predicting no change", "least_change_taken_as_resolved": "0.95 eV"}}}, "known_limit": "Our DFT code often warns that a k-mesh, which is shifted off Γ, lacks the crystal's symmetry. For 107 bulk crystals with that warning, the HSE06 gaps were within 0.1 eV of VASP's. Its effect on the slabs is untested.", "warnings": ["Nothing tests how far the two crystals would react in time, or whether this interface could be grown. Other faces, endings or oxygen contents can give very different values."], "caution": "Some of these results are doubtful; see the notes after them.", "substrate": {"formula": "Sr3Ti2O7", "space_group": "I4/mmm", "lattice_lengths_A": [3.896, 3.896, 20.329], "face": "(001)", "cells_in_the_ending": 1, "outer_planes_before_relaxing": "SrO, TiO₂ at 2.0 Å", "on_the_relaxed_bare_face": "each element's outermost atom lies at a depth of 0.0 Å for O, 0.2 Å for Sr and 1.9 Å for Ti", "hse06_gap_eV": 3.45, "r2scan_rvv10_gap_without_spin_orbit_coupling_eV": 2.35, "spin_orbit_coupling_included": true, "bare_ionisation_energy_eV": 4.76, "bare_electron_affinity_eV": 1.31}, "film": {"formula": "ScPtSb", "space_group": "F-43m", "lattice_lengths_A": [6.338, 6.338, 6.338], "face": "(100)", "cells_in_the_ending": 2, "outer_planes_before_relaxing": "Pt, Sc₂Sb₂ at 1.6 Å", "on_the_relaxed_bare_face": "each element's outermost atom lies at a depth of 0.0 Å for Pt, 1.1 Å for Sb and 1.3 Å for Sc", "note": "The lattice lengths are the unstrained crystal's, and the bare levels the strained film's.", "hse06_gap_eV": 0.78, "r2scan_rvv10_gap_without_spin_orbit_coupling_eV": 0.75, "spin_orbit_coupling_included": true, "bare_ionisation_energy_eV": 3.92, "bare_electron_affinity_eV": 3.15}, "fit": "4 cells of ScPtSb(100) on 5 of Sr₃Ti₂O₇(001), with [01-1] along [2-10], in 75.9 Å² and 204 atoms; the film is strained by −2.8% and −2.8% in the plane and +3.1% along its normal", "values": {"valence_offset_eV": 2.27, "conduction_offset_eV": -0.41, "work_of_separation_J_per_m2": 0.69, "shortest_distance_across_A": 2.05, "interface_dipole_eV": 1.44, "alignment": "straddling (type I), with the lower conduction edge in ScPtSb and the higher valence edge in ScPtSb"}, "standard_errors": {}, "definitions": {"valence_offset_eV": "The film's valence edge less the substrate's.", "conduction_offset_eV": "The film's conduction edge less the substrate's.", "work_of_separation_J_per_m2": "The energy to part the interface into two relaxed slabs, with the film still strained.", "shortest_distance_across_A": "The shortest distance between an atom of the substrate and one of the film.", "interface_dipole_eV": "How far joining raises the film's levels against the substrate's, from where a common vacuum level puts them."}, "search": ["the learned potential PET-MAD, with D3's dispersion, relaxed 32 placings, and has a work of separation of 0.79 J/m² for this one", "Sr₃Ti₂O₇ ends, before relaxing and in one cell of its face, in SrO, TiO₂ at 2.0 Å", "ScPtSb(100) is made neutral by a partly filled outer plane, and ends, before relaxing and in 2 cells of its face, in Pt, Sc₂Sb₂ at 1.6 Å"], "other_endings": [], "bonding": "shortest distance across 2.05 Å (Pt–O, the film's atom first); contacts within 1.17 times their covalent radii and 0.7 Å of both atoms' shortest: Pt–O 1.3 per nm² at 2.05 Å, Pt–Sr 1.3 per nm² at 2.94 Å, Sb–Sr 2.6 per nm² at 3.82–3.86 Å, Sc–Sr 2.6 per nm² at 4.00–4.09 Å", "structure": {"cell_A": [[3.896, 7.792, 0.0], [-7.792, 3.896, 0.0], [0.0, 0.0, 56.0]], "symbols": "O Sr Ti O O Sr O O O Ti Sr O O Sr Ti O O Sr O O O Ti Sr O O Sr Ti O O Sr O O O Ti Sr O O Sr Ti O O Sr O O O Ti Sr O O Sr Ti O O Sr O O O Ti Sr O O Sr Ti O O Sr O O O Ti Sr O O Sr Ti O O Sr O O O Ti Sr O O Sr Ti O O Sr O O O Ti Sr O O Sr Ti O O Sr O O O Ti Sr O O Sr Ti O O Sr O O O Ti Sr O Pt Sc Sb Sc Sb Pt Pt Sc Sb Sc Sb Pt Pt Sc Sb Sc Sb Pt Pt Sc Sb Sc Sb Pt Pt Sc Sb Sc Sb Pt Pt Sc Sb Sc Sb Pt Pt Sc Sb Sc Sb Pt Pt Sc Sb Sc Sb Pt Pt Sc Sb Sc Sb Pt Pt Sc Sb Sc Sb Pt Pt Sc Sb Sc Sb Pt Pt Sc Sb Sc Sb Pt Pt Sc Sb Sc Sb Pt Pt Sc Sb Sc Sb Pt", "substrate_atoms": 120, "positions_from_the_learned_potential_A": [[-0.0, 7.79, 6.79], [-1.94, 5.85, 6.99], [-3.89, 3.9, 8.7], [-0.0, 5.84, 8.74], [-1.95, 7.79, 8.74], [-1.94, 5.85, 10.72], [-3.9, 3.89, 10.7], [-3.9, 5.84, 12.64], [-1.95, 3.9, 12.64], [-3.9, 3.9, 12.67], [-1.95, 5.84, 14.44], [-3.9, 3.9, 14.63], [-1.95, 5.84, 16.92], [-3.9, 3.9, 17.1], [-1.95, 5.84, 18.87], [-1.95, 7.79, 18.9], [-0.0, 5.84, 18.9], [-3.9, 3.9, 20.85], [-1.94, 5.85, 20.82], [-1.94, 3.9, 22.77], [-3.9, 5.85, 22.82], [-1.95, 5.85, 22.86], [-3.92, 3.86, 24.53], [-1.89, 5.89, 24.71], [-3.9, 3.89, 6.79], [-1.94, 9.74, 6.99], [-3.89, 7.79, 8.7], [-0.0, 9.74, 8.74], [-5.85, 3.89, 8.74], [-1.94, 9.74, 10.72], [-3.9, 7.79, 10.7], [-3.9, 9.74, 12.64], [-1.95, 7.79, 12.64], [-3.9, 7.79, 12.67], [-1.95, 9.74, 14.44], [-3.9, 7.79, 14.63], [-1.95, 9.74, 16.92], [-3.9, 7.79, 17.1], [-1.95, 9.74, 18.87], [-5.84, 3.9, 18.9], [-0.0, 9.74, 18.9], [-3.87, 7.76, 20.84], [-1.97, 9.74, 20.83], [-1.95, 7.79, 22.76], [-3.92, 9.73, 22.85], [-1.98, 9.74, 22.86], [-3.88, 7.74, 24.63], [-1.95, 9.69, 24.72], [-3.9, 7.79, 6.79], [-5.84, 5.85, 6.99], [-7.79, 3.9, 8.7], [-3.9, 5.84, 8.74], [1.95, 3.89, 8.74], [-5.84, 5.85, 10.72], [3.89, 7.79, 10.7], [0.0, 1.95, 12.64], [-5.84, 3.9, 12.64], [0.0, 0.0, 12.67], [-5.84, 5.84, 14.44], [-7.79, 3.9, 14.63], [-5.84, 5.84, 16.92], [0.0, 0.0, 17.1], [-5.84, 5.84, 18.87], [1.95, 3.9, 18.9], [-3.9, 5.84, 18.9], [-7.76, 3.93, 20.85], [-5.84, 5.85, 20.84], [-5.85, 3.89, 22.79], [0.0, 1.95, 22.79], [-5.86, 5.85, 22.87], [0.01, 0.05, 24.64], [-5.86, 5.81, 24.76], [3.89, 7.79, 6.79], [1.96, 5.85, 6.99], [0.01, 3.9, 8.7], [-3.9, 9.74, 8.74], [1.95, 7.79, 8.74], [1.95, 5.85, 10.72], [-0.0, 3.89, 10.7], [0.0, 5.84, 12.64], [-5.84, 7.79, 12.64], [0.0, 3.9, 12.67], [1.95, 5.84, 14.44], [0.0, 3.9, 14.63], [1.95, 5.84, 16.92], [0.0, 3.9, 17.1], [1.95, 5.84, 18.87], [1.95, 7.79, 18.9], [-3.9, 9.74, 18.9], [-0.03, 3.87, 20.85], [1.96, 5.86, 20.88], [1.95, 3.9, 22.84], [0.03, 5.85, 22.81], [1.94, 5.85, 22.76], [0.0, 3.92, 24.65], [1.91, 5.75, 24.86], [-0.0, 3.89, 6.79], [-1.94, 1.95, 6.99], [0.01, 7.79, 8.7], [-0.0, 1.95, 8.74], [-1.95, 3.89, 8.74], [-1.94, 1.95, 10.72], [-0.0, 7.79, 10.7], [-3.9, 1.95, 12.64], [1.95, 7.79, 12.64], [0.0, 7.79, 12.67], [-1.95, 1.95, 14.44], [0.0, 7.79, 14.63], [-1.95, 1.95, 16.92], [0.0, 7.79, 17.1], [-1.95, 1.95, 18.87], [-1.95, 3.9, 18.9], [-0.0, 1.95, 18.9], [-0.03, 7.83, 20.85], [-1.94, 1.92, 20.84], [1.96, 7.77, 22.9], [0.0, 9.72, 22.79], [-1.95, 1.96, 22.87], [-0.05, 7.85, 24.6], [-1.92, 2.03, 24.74], [-0.83, 5.18, 49.21], [0.14, 7.12, 47.89], [2.9, 8.18, 48.08], [-1.8, 3.23, 47.9], [-0.67, 9.97, 48.07], [0.14, 2.26, 46.33], [-3.76, 4.2, 46.33], [-0.83, 10.05, 44.72], [-1.81, 3.23, 44.7], [-2.79, 6.15, 44.72], [-5.7, 5.17, 44.7], [-0.84, 5.17, 43.09], [1.11, 9.07, 43.09], [0.14, 7.12, 41.45], [-2.78, 6.15, 41.45], [-1.81, 3.23, 41.45], [-0.84, 10.04, 41.45], [0.14, 2.25, 39.82], [-3.76, 4.2, 39.82], [1.11, 4.2, 38.18], [-1.81, 3.23, 38.18], [-2.78, 6.15, 38.18], [-5.71, 5.17, 38.18], [-0.84, 5.17, 36.55], [1.11, 9.07, 36.55], [0.14, 7.12, 34.91], [-2.78, 6.15, 34.91], [-1.81, 3.23, 34.91], [-0.84, 10.04, 34.91], [0.14, 2.25, 33.28], [-3.76, 4.2, 33.28], [1.11, 4.2, 31.66], [-1.81, 3.23, 31.66], [-2.79, 6.16, 31.64], [-5.7, 5.18, 31.65], [-0.84, 5.18, 30.05], [1.12, 9.05, 30.05], [-5.82, 5.25, 28.45], [-2.68, 6.41, 28.3], [-1.7, 3.14, 28.49], [-0.9, 9.84, 28.27], [-3.73, 4.24, 27.42], [-2.78, 11.03, 49.21], [-5.7, 5.18, 47.89], [-2.94, 6.23, 48.08], [-3.75, 9.08, 47.9], [1.28, 4.12, 48.07], [-1.81, 8.1, 46.33], [2.09, 6.15, 46.33], [1.12, 4.2, 44.72], [-3.75, 9.07, 44.7], [3.06, 8.1, 44.72], [0.14, 7.12, 44.7], [-2.78, 11.02, 43.09], [-4.73, 7.12, 43.09], [-5.71, 5.17, 41.45], [3.06, 8.1, 41.45], [-3.76, 9.07, 41.45], [1.11, 4.2, 41.45], [-1.81, 8.1, 39.82], [2.09, 6.15, 39.82], [-0.84, 10.04, 38.18], [-3.76, 9.07, 38.18], [3.06, 8.1, 38.18], [0.14, 7.12, 38.18], [-2.78, 11.02, 36.55], [-4.73, 7.12, 36.55], [-5.71, 5.17, 34.91], [3.06, 8.1, 34.91], [-3.76, 9.07, 34.91], [1.11, 4.2, 34.91], [-1.81, 8.1, 33.28], [2.09, 6.15, 33.28], [-0.83, 10.04, 31.64], [-3.76, 9.08, 31.67], [3.08, 8.09, 31.66], [0.14, 7.12, 31.68], [-2.77, 11.02, 30.02], [-4.74, 7.14, 30.04], [0.21, 7.08, 28.47], [3.09, 8.12, 28.32], [-3.81, 9.12, 28.44], [1.07, 4.16, 28.33], [2.11, 6.19, 26.83]], "relaxed_positions_A": [[-0.0, 7.79, 6.79], [-1.94, 5.85, 6.99], [-3.89, 3.9, 8.7], [-0.0, 5.84, 8.74], [-1.95, 7.79, 8.74], [-1.94, 5.85, 10.72], [-3.9, 3.89, 10.7], [-3.9, 5.84, 12.64], [-1.95, 3.9, 12.64], [-3.9, 3.9, 12.67], [-1.95, 5.84, 14.44], [-3.9, 3.9, 14.63], [-1.95, 5.84, 16.92], [-3.9, 3.9, 17.1], [-1.95, 5.84, 18.87], [-1.95, 7.79, 18.9], [0.0, 5.84, 18.9], [-3.9, 3.89, 20.84], [-1.94, 5.85, 20.83], [-1.94, 3.9, 22.77], [-3.89, 5.84, 22.82], [-1.93, 5.84, 22.85], [-3.91, 3.87, 24.53], [-1.88, 5.88, 24.72], [-3.9, 3.89, 6.79], [-1.94, 9.74, 6.99], [-3.89, 7.79, 8.7], [-0.0, 9.74, 8.74], [-5.85, 3.89, 8.74], [-1.94, 9.74, 10.72], [-3.9, 7.79, 10.7], [-3.9, 9.74, 12.64], [-1.95, 7.79, 12.64], [-3.9, 7.79, 12.67], [-1.95, 9.74, 14.44], [-3.9, 7.79, 14.63], [-1.95, 9.74, 16.92], [-3.9, 7.79, 17.1], [-1.95, 9.74, 18.87], [-5.84, 3.9, 18.9], [0.0, 9.74, 18.9], [-3.87, 7.76, 20.84], [-1.97, 9.74, 20.83], [-1.95, 7.79, 22.76], [-3.92, 9.74, 22.83], [-1.97, 9.74, 22.85], [-3.87, 7.72, 24.61], [-1.97, 9.69, 24.73], [-3.9, 7.79, 6.79], [-5.84, 5.85, 6.99], [-7.79, 3.9, 8.7], [-3.9, 5.84, 8.74], [1.95, 3.89, 8.74], [-5.84, 5.85, 10.72], [3.89, 7.79, 10.7], [0.0, 1.95, 12.64], [-5.84, 3.9, 12.64], [0.0, 0.0, 12.67], [-5.84, 5.84, 14.44], [-7.79, 3.9, 14.63], [-5.84, 5.84, 16.92], [0.0, 0.0, 17.1], [-5.84, 5.84, 18.87], [1.95, 3.9, 18.9], [-3.9, 5.84, 18.9], [-7.77, 3.92, 20.84], [-5.84, 5.85, 20.85], [-5.85, 3.89, 22.8], [0.01, 1.95, 22.8], [-5.85, 5.85, 22.86], [0.02, 0.04, 24.62], [-5.86, 5.82, 24.78], [3.89, 7.79, 6.79], [1.96, 5.85, 6.99], [0.01, 3.9, 8.7], [-3.9, 9.74, 8.74], [1.95, 7.79, 8.74], [1.95, 5.85, 10.72], [-0.0, 3.89, 10.7], [0.0, 5.84, 12.64], [-5.84, 7.79, 12.64], [0.0, 3.9, 12.67], [1.95, 5.84, 14.44], [0.0, 3.9, 14.63], [1.95, 5.84, 16.92], [0.0, 3.9, 17.1], [1.95, 5.84, 18.87], [1.95, 7.79, 18.9], [-3.9, 9.74, 18.9], [-0.03, 3.87, 20.85], [1.96, 5.85, 20.88], [1.95, 3.9, 22.84], [0.03, 5.85, 22.81], [1.95, 5.85, 22.76], [0.01, 3.91, 24.64], [1.92, 5.76, 24.85], [-0.0, 3.89, 6.79], [-1.94, 1.95, 6.99], [0.01, 7.79, 8.7], [-0.0, 1.95, 8.74], [-1.95, 3.89, 8.74], [-1.94, 1.95, 10.72], [-0.0, 7.79, 10.7], [-3.9, 1.95, 12.64], [1.95, 7.79, 12.64], [0.0, 7.79, 12.67], [-1.95, 1.95, 14.44], [0.0, 7.79, 14.63], [-1.95, 1.95, 16.92], [0.0, 7.79, 17.1], [-1.95, 1.95, 18.87], [-1.95, 3.9, 18.9], [0.0, 1.95, 18.9], [-0.02, 7.82, 20.84], [-1.94, 1.92, 20.85], [1.96, 7.78, 22.88], [-0.0, 9.73, 22.8], [-1.94, 1.96, 22.87], [-0.04, 7.85, 24.58], [-1.94, 2.02, 24.75], [-0.85, 5.18, 49.23], [0.13, 7.13, 47.91], [2.89, 8.18, 48.1], [-1.82, 3.23, 47.92], [-0.68, 9.97, 48.09], [0.12, 2.26, 46.35], [-3.77, 4.21, 46.35], [-0.84, 10.05, 44.74], [-1.82, 3.23, 44.72], [-2.8, 6.16, 44.74], [-5.72, 5.17, 44.72], [-0.85, 5.18, 43.11], [1.1, 9.07, 43.11], [0.12, 7.12, 41.47], [-2.8, 6.15, 41.47], [-1.82, 3.23, 41.47], [-0.85, 10.05, 41.47], [0.12, 2.25, 39.84], [-3.77, 4.2, 39.84], [1.1, 4.2, 38.2], [-1.82, 3.23, 38.2], [-2.8, 6.15, 38.2], [-5.72, 5.18, 38.2], [-0.85, 5.18, 36.57], [1.1, 9.07, 36.57], [0.12, 7.12, 34.93], [-2.8, 6.15, 34.93], [-1.82, 3.23, 34.93], [-0.85, 10.05, 34.93], [0.12, 2.25, 33.3], [-3.77, 4.2, 33.3], [1.09, 4.2, 31.67], [-1.83, 3.23, 31.69], [-2.81, 6.15, 31.66], [-5.72, 5.18, 31.67], [-0.85, 5.18, 30.1], [1.11, 9.05, 30.09], [-5.85, 5.25, 28.45], [-2.7, 6.39, 28.33], [-1.73, 3.15, 28.51], [-0.92, 9.84, 28.33], [-3.76, 4.23, 27.44], [-2.8, 11.03, 49.23], [-5.72, 5.18, 47.91], [-2.96, 6.24, 48.1], [-3.77, 9.08, 47.92], [1.26, 4.13, 48.09], [-1.82, 8.1, 46.35], [2.07, 6.15, 46.35], [1.1, 4.2, 44.74], [-3.77, 9.08, 44.72], [3.04, 8.1, 44.74], [0.12, 7.12, 44.72], [-2.8, 11.02, 43.11], [-4.75, 7.12, 43.11], [-5.72, 5.18, 41.47], [3.05, 8.1, 41.47], [-3.77, 9.07, 41.47], [1.1, 4.2, 41.47], [-1.82, 8.1, 39.84], [2.07, 6.15, 39.84], [-0.85, 10.05, 38.2], [-3.77, 9.07, 38.2], [3.05, 8.1, 38.2], [0.12, 7.12, 38.2], [-2.8, 11.02, 36.57], [-4.75, 7.12, 36.57], [-5.72, 5.18, 34.93], [3.05, 8.1, 34.93], [-3.77, 9.07, 34.93], [1.1, 4.2, 34.93], [-1.82, 8.1, 33.3], [2.07, 6.15, 33.3], [-0.85, 10.05, 31.65], [-3.77, 9.07, 31.69], [3.05, 8.09, 31.67], [0.12, 7.12, 31.7], [-2.81, 11.02, 30.07], [-4.76, 7.14, 30.08], [0.19, 7.09, 28.5], [3.07, 8.14, 28.34], [-3.83, 9.11, 28.46], [1.04, 4.14, 28.36], [2.09, 6.19, 26.85]], "largest_force_eV_per_A": 0.039}, "notes_on_the_results": {"warnings": ["ScPtSb's bare levels, and so the dipole, are those of its partly filled plane, and may be far from a real surface's. So may the line-up, where the crystals hardly bond."]}, "run_times": ["structure search with the learned potential PET-MAD and D3 (204 atoms): 224 s on 16 vCPUs (Intel Xeon).", "r²SCAN+rVV10 potentials and edges of a bulk crystal in our DFT code, 2 runs (3 to 12 atoms): 5 to 9 s each on 16 vCPUs (AMD EPYC).", "HSE06 band edges of a bulk crystal in our DFT code, 2 runs (3 to 12 atoms): 10 to 14 s each on 16 vCPUs (AMD EPYC).", "r²SCAN+rVV10 relaxation of a slab in our DFT code, 3 runs (84 to 204 atoms): 146 to 1,461 s each on 16 vCPUs (Intel Xeon).", "r²SCAN+rVV10 single point of a slab in our DFT code (204 atoms): 717 s on 60 vCPUs (Intel Xeon).", "r²SCAN+rVV10 single point of a slab in our DFT code, 2 runs (84 to 120 atoms): 187 to 218 s each on 16 vCPUs (Intel Xeon)."]}